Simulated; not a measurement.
{"formula": "RaZrO3", "space_group": "Pm-3m", "property": "Bader charges", "method": {"name": "r²SCAN, with Bader's analysis of the density", "program": "our DFT code", "known_error": "In our tests on over 100 crystals, our DFT code's and VASP's mean charges of an element differed by 0.01 e in the median, and by about 0.3 e at most, in perchlorates, where our DFT code's match a calculation with all the electrons."}, "notes": ["A Bader charge is not an oxidation state: in a salt it's usually smaller, and in an alloy it also counts how the atoms share the space.", "Our own script averages the atoms' charges, and gives any maximum of the density on a bond between two like atoms of a non-metal or metalloid to those atoms.", "The values leave out spin–orbit coupling.", "The remaining notes are on the crystal's structure and ground state.", "Nearly all the compounds of Ra from which the hull is built are copies of like elements' compounds, so a missing competing phase is likelier than usual.", "The gap in r²SCAN is typically 20 to 30% too narrow, by our tests."], "values": {"mean_charges_e": {"Ra": 1.61, "Zr": 2.64, "O": -1.41}, "mean_basin_volumes_Å3": {"Ra": 24.9, "Zr": 10.0, "O": 13.9}}, "structure": {"cell": {"a": 4.245}, "sites": [["Ra", "1a", 0, 0, 0], ["Zr", "1b", 0.5, 0.5, 0.5], ["O", "3c", 0, 0.5, 0.5]], "relaxed_in": "r²SCAN", "starting_structure": "a guess, made by putting other elements into another crystal's structure, with its cell estimated from like compounds, by learned potentials and a fit to DFT's volumes"}, "ground_state": {"method": "r²SCAN", "program": "our DFT code", "energy_above_hull_meV_per_atom": 0, "magnetic_order": "none"}, "run_times": {"this_property": ["Our DFT code, r²SCAN single point with Bader charges (5 atoms, 500 k-points): 7 s on 4 vCPUs (Intel Xeon)."]}}